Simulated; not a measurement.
{"title": "Ordered monolayers of R–PO(OH)₂ (R = butyl) on bare monoclinic ZrO₂(001)", "method": "Plane-wave PAW DFT in VASP 6.6.1, at 0 K with no vibrations. rev-vdW-DF2 relaxed the structures, and r²SCAN+rVV10, optB88-vdW and BEEF-vdW are single points on those. The three vdW-DFs use VASP's recommended PAW datasets at 500 eV, and r²SCAN+rVV10 harder ones at 600 eV. The single points have real-space projectors, a dipole correction and on a metal a finer mesh of k-points than the relaxations. Smearing is Gaussian, of 0.15 eV on a metal and otherwise 0.03, and energies are extrapolated to none. At each density, rigid molecules with extended chains were packed from random starts, the learned potential PET-MAD-S with D3 relaxed and varied the best of those, and DFT relaxed the lowest few. The free molecule is the lowest of up to four conformers, with its chain extended. A second search on the potential began from the lowest arrangements of the heads and their protons that it had found with ethyl tails.", "known_errors": "This kind of calculation missed our marks against measured monolayers, each of which was compared at its measured density, or else at the one with the lowest energy per molecule. For 33 layers the change of work function was off by 0.5 to 0.6 eV (69 to 87%, by the functional), mostly too negative, which is about as poor as guessing one value. Only 8 of those were measured from a clean face, and there rev-vdW-DF2 was off by 0.4 eV (56%). The tilts of 22 were off by 23° (109%), mostly too large. The thicknesses of 13 were off by 18%, and the densities of 18 by 19%, both mostly too small. The energies are unchecked. A second, harder search of 55 random layers found a packing over 0.1 eV lower for 3 of them, by up to 0.3 eV (16%). It moved their changes of work function, which depend strongly on the packing, by about 0.14 eV (12%) on average, and by up to 1.6 eV. Finer k-points moved 16 layers' energies by at most 0.02 eV (0.3% on average). The layer is a perfect crystal with at most three molecules in its cell, on a flat face. So small a cell can space the heads unevenly, which overstates a layer's crowding. A real layer has disordered chains, domains and pinholes, and may rebuild the face, as thiolates do on Cu, Ag and Au by binding adatoms. The search started from the stated form of the head, with acidic protons free to move, so another form may be lower. No barrier to forming the layer, or to its falling apart, was calculated. The energies leave out the entropy that a gas loses on binding, and any solvent, so they don't by themselves say which density forms. ", "face": {"name": "bare monoclinic ZrO₂(001)", "made": "The slab was cut from the bulk crystal, with 4 trilayers, of which the lowest is held. Its back is bare and relaxed. It keeps the lattice constants of r²SCAN+rVV10, and was relaxed again in each layer's own cell.", "reference": "In some cells the clean face takes another form, which in rev-vdW-DF2 lowers its energy by 0.14 eV per nm², and changes its work function by +0.34 eV. The energies and changes of work function all count from that form, whose gain per area and vacuum level are from runs in one such cell."}, "molecule": {"formula": "C₄H₁₁O₃P", "smiles": "OP(=O)(O)CCCC", "R": "butyl"}, "equation": "R–PO(OH)₂ → RPO₃H* + H*", "notation": "* marks what is on the face, and a negative energy is downhill from the clean face and the gas. The H* is on one of the face's anions. A tilt is from the face's normal, and the thickness runs from the clean face's highest atom to each molecule's highest, both other than H, and is averaged over the cell's molecules. The change of work function is that of the vacuum level over the face, against that under the slab. It leaves out band bending.", "layers": [{"molecules_per_nm²": 3.73, "area_per_molecule_Å²": 26.8, "molecules_in_the_cell": 1, "k_points": "3×3", "energy_of_the_equation_per_molecule_eV": {"rev-vdW-DF2": -3.44, "r²SCAN+rVV10": -3.76, "optB88-vdW": -3.73, "BEEF-vdW": -2.6}, "energy_per_area_in_rev-vdW-DF2_eV_per_nm²": -12.8, "change_of_work_function_eV": {"rev-vdW-DF2": -1.61, "r²SCAN+rVV10": -1.64, "optB88-vdW": -1.61, "BEEF-vdW": -1.55}, "tilt_of_each_tail_degrees": [38], "thickness_Å": 5.7, "gauche_bonds_within_the_cell's_tails": 0, "each_molecule's_bonds_to_the_face_Å": ["O–Zr 2.22, O–Zr 2.29, O–Zr 2.29"], "packings_relaxed_with_the_potential": 240, "DFT's_other_packings_above_it_eV_per_molecule": [0.03, 0.06, 0.32]}, {"molecules_per_nm²": 2.48, "area_per_molecule_Å²": 40.2, "molecules_in_the_cell": 2, "k_points": "2×3", "energy_of_the_equation_per_molecule_eV": {"rev-vdW-DF2": -3.76, "r²SCAN+rVV10": -4.18, "optB88-vdW": -4.04, "BEEF-vdW": -2.88}, "energy_per_area_in_rev-vdW-DF2_eV_per_nm²": -9.3, "change_of_work_function_eV": {"rev-vdW-DF2": -2.08, "r²SCAN+rVV10": -2.1, "optB88-vdW": -2.08, "BEEF-vdW": -1.99}, "tilt_of_each_tail_degrees": [58, 73], "thickness_Å": 4.4, "gauche_bonds_within_the_cell's_tails": 0, "each_molecule's_bonds_to_the_face_Å": ["O–Zr 2.15, O–Zr 2.19, O–Zr 2.35, O–Zr 2.36", "O–Zr 2.23, O–Zr 2.26, O–Zr 2.30, O–Zr 2.30"], "packings_relaxed_with_the_potential": 460, "DFT's_other_packings_above_it_eV_per_molecule": [0.01, 0.1], "notes_on_the_results": {"doubts": ["Protons moved as it relaxed. In each cell the molecules have given 4 to the face, where by the equation they give 2. The values are of the relaxed structure.", "One of the face's O has moved by 2.8 Å under the layer, and the values include that change of the face."]}}], "between_the_densities": {"molecules_per_nm²_with_the_lowest_energy_per_molecule": {"rev-vdW-DF2": 2.48, "r²SCAN+rVV10": 2.48, "optB88-vdW": 2.48, "BEEF-vdW": 2.48}, "one_density_is_within_0.05_eV_of_the_lowest_in_every_method": true, "energy_of_each_added_molecule_eV": {"from 2.48 to 3.73 per nm²": {"rev-vdW-DF2": -2.8, "r²SCAN+rVV10": -2.9, "optB88-vdW": -3.1, "BEEF-vdW": -2.0}}, "note": "An added molecule's energy is a small difference between two layers, which magnifies their errors several times."}, "structure_of_one_layer": {"molecules_per_nm²": 3.73, "cell_Å": [[5.128, 0.0, 0.0], [0.0, 5.232, 0.0], [0.0, 0.0, 36.0]], "atoms_Å": ["O 4.07 3.73 1.00 held", "O 1.31 1.07 1.24 held", "Zr 2.83 5.00 1.90 held", "Zr 0.12 2.43 2.08 held", "O 1.55 3.73 2.69 held", "O 3.70 1.30 2.99 held", "O 3.96 3.98 3.60", "O 0.94 1.57 3.97", "Zr 2.50 2.83 4.51", "Zr 4.82 0.23 4.83", "O 1.23 4.17 5.36", "O 3.26 1.31 5.78", "O 3.63 3.88 6.22", "O 0.54 1.07 6.64", "Zr 2.11 5.01 7.18", "Zr 4.40 2.39 7.51", "O 0.81 3.69 8.06", "O 2.89 1.31 8.47", "O 3.21 3.97 8.85", "O 0.27 1.37 9.27", "Zr 1.69 2.81 9.83", "Zr 4.02 0.24 10.19", "O -0.08 3.59 10.76", "O 3.03 1.83 11.02", "O 0.20 0.67 11.93", "P 1.40 -0.14 12.46", "O 2.27 -0.76 11.30", "O 2.35 0.83 13.28", "C 0.94 -1.40 13.65", "C 0.01 -0.88 14.75", "C -0.52 -2.02 15.63", "C -1.46 -1.52 16.72", "H 2.77 1.44 12.57", "H 1.88 -1.80 14.08", "H 0.47 -2.22 13.09", "H -0.85 -0.35 14.29", "H 0.54 -0.13 15.37", "H 0.34 -2.55 16.09", "H -1.03 -2.76 14.99", "H -1.86 -2.35 17.33", "H -0.95 -0.82 17.40", "H -2.32 -0.98 16.28", "H -0.79 2.91 10.93"]}, "run_times": ["rev-vdW-DF2 relaxation of a molecule in VASP, with the learned potential PET-MAD-S choosing the steps, 4 runs (19 atoms): 325 to 1,616 s each on 32 vCPUs (AMD EPYC).", "single points of a molecule in VASP, in rev-vdW-DF2, optB88-vdW, BEEF-vdW (19 atoms): 177 s on 32 vCPUs (Intel Xeon).", "single points of a molecule in VASP, in r²SCAN+rVV10 (19 atoms): 283 s on 32 vCPUs (AMD EPYC).", "search over packings with the learned potential PET-MAD-S and D3, 11 runs (37 to 43 atoms): 141 to 324 s each on 16 vCPUs (AMD EPYC, Intel Xeon).", "rev-vdW-DF2 relaxation in VASP, with the learned potential PET-MAD-S choosing the steps, 6 runs (24 to 43 atoms): 270 to 470 s each on 16 vCPUs (AMD EPYC).", "single points in VASP, in rev-vdW-DF2, optB88-vdW, BEEF-vdW, 2 runs (24 to 43 atoms): 314 to 408 s each on 16 vCPUs (AMD EPYC).", "single points in VASP, in r²SCAN+rVV10, 4 runs (24 to 110 atoms): 184 to 1,524 s each on 32 vCPUs (AMD EPYC, Intel Xeon).", "single points in VASP, in rev-vdW-DF2, with spin (43 atoms): 275 s on 16 vCPUs (AMD EPYC).", "search over packings with the learned potential PET-MAD-S and D3, 11 runs (98 to 110 atoms): 797 to 1,687 s each on 32 vCPUs (AMD EPYC, Intel Xeon).", "rev-vdW-DF2 relaxation in VASP, with the learned potential PET-MAD-S choosing the steps, 5 runs (72 to 110 atoms): 730 to 2,198 s each on 32 vCPUs (AMD EPYC, Intel Xeon).", "single points in VASP, in rev-vdW-DF2, optB88-vdW, BEEF-vdW, 2 runs (72 to 110 atoms): 792 to 1,015 s each on 32 vCPUs (AMD EPYC).", "single points in VASP, in rev-vdW-DF2, with spin (110 atoms): 1,123 s on 32 vCPUs (AMD EPYC)."]}